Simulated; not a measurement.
{"series": "Reactions with H2 in the gas: addition, by its H–H, at a precursor's (CH3)3CN", "what_changes": "the precursor, which may be a fragment of one or the product of its earlier exchanges, and may never have been made", "about": "These values are gathered from the members' own records, and the series may have further members that aren't given here. A pair of members is compared in the methods that have both. The methods disagree on it if two put it in opposite orders, each by more than any stated margin, and it's otherwise too close to tell if one is within that margin. Signs are counted likewise. A percentage is null where the mean size is within the margin. Agreement between methods doesn't show that they're right.", "quantities": [{"quantity": "the reaction's enthalpy at 298 K, in kJ/mol", "methods_and_checks": ["Single points in def2-TZVPD in PySCF, on ωB97X-D3(BJ) structures (or in a few cases ωB97X-V's) that the learned potential OrbMol-v2 proposed, with harmonic thermal terms. Each is one reaction of free molecules in the gas, which was listed by rule, and the pair may react faster in another way. Against measurements on small molecules, ωB97M-V missed three of our five marks. Its reaction enthalpies are off by 7 kJ/mol on average (8%) in 27 cases with no transition metal, which passed, and by 20 (24%) in 14 with one, which missed. Its 16 rates of abstraction are off threefold on average, which passed. Its 12 other rates are off twentyfold, and their changes between like cases by 106%, which missed. The worst are its only two of transition metals: Ti(NMe2)4 with NH3 is ten million times too slow, for no known reason, and Fe(CO)4 with H2, which changes spin, 20,000 times too fast. Its 20 activation energies are off by 7 kJ/mol (42%), which missed. In that order CCSD(T), which lacks that Ti case, is off by 6%, 16%, elevenfold, eightfold and 21%. Four more cases have no calculated rate. Nearly all the rates are of silanes and germanes, and none is of Mo, W, Ru, Rh or Ir, nor of an exchange between centres, a silylation, an addition to an oxo or a transfer of O."], "members": [{"member": "Mo((CH3)3CN)2(N(CH3)2)2 + H2 → MoH((CH3)3CNH)((CH3)3CN)(N(CH3)2)2", "note": "Its own record has doubts.", "ωB97M-V": 24.6, "PW6B95-D3(BJ)": 29.8, "PBE0-D3(BJ)": 25.8, "r²SCAN-D4": 32.1}, {"member": "Mo((CH3)3CN)2Cl2 + H2 → MoH((CH3)3CNH)((CH3)3CN)Cl2", "note": "Its own record has doubts.", "ωB97M-V": 6.0, "PW6B95-D3(BJ)": 17.1, "PBE0-D3(BJ)": 9.3, "r²SCAN-D4": 19.3}, {"member": "Nb((CH3)3CN)(N(CH3)2)3 + H2 → NbH((CH3)3CNH)(N(CH3)2)3", "note": "Its own record has doubts.", "ωB97M-V": 28.8, "PW6B95-D3(BJ)": 35.5, "PBE0-D3(BJ)": 26.0, "r²SCAN-D4": 30.8}, {"member": "Ta((CH3)3CN)(N(CH3)2)3 + H2 → TaH((CH3)3CNH)(N(CH3)2)3", "note": "Its own record has doubts.", "ωB97M-V": 10.4, "PW6B95-D3(BJ)": 19.1, "PBE0-D3(BJ)": 11.9, "r²SCAN-D4": 16.9}, {"member": "W((CH3)3CN)2(N(CH3)2)2 + H2 → WH((CH3)3CNH)((CH3)3CN)(N(CH3)2)2", "note": "Its own record has doubts.", "ωB97M-V": 18.0, "PW6B95-D3(BJ)": 25.8, "PBE0-D3(BJ)": 17.7, "r²SCAN-D4": 23.9}], "agreement": {"margin": 4.0, "all methods": {"on_each_member's_sign": {"agree": 5, "disagree": 0}, "on_each_pair's_order": {"agree": 7, "disagree": 0, "too_close_to_tell": 3}}, "PW6B95-D3(BJ) against ωB97M-V": {"on_each_member's_sign": {"agree": 5, "disagree": 0}, "on_each_pair's_order": {"agree": 8, "disagree": 0, "too_close_to_tell": 2}, "mean_difference": 7.9, "mean_absolute_difference_as_percent_of_the_mean_size": 45.0, "mean_absolute_difference_in_changes_between_members_as_percent_of_their_mean_size": 23.1}, "PBE0-D3(BJ) against ωB97M-V": {"on_each_member's_sign": {"agree": 5, "disagree": 0}, "on_each_pair's_order": {"agree": 8, "disagree": 0, "too_close_to_tell": 2}, "mean_difference": 0.58, "mean_absolute_difference_as_percent_of_the_mean_size": 10.4, "mean_absolute_difference_in_changes_between_members_as_percent_of_their_mean_size": 23.4}, "r²SCAN-D4 against ωB97M-V": {"on_each_member's_sign": {"agree": 5, "disagree": 0}, "on_each_pair's_order": {"agree": 8, "disagree": 0, "too_close_to_tell": 2}, "mean_difference": 7.04, "mean_absolute_difference_as_percent_of_the_mean_size": 40.1, "mean_absolute_difference_in_changes_between_members_as_percent_of_their_mean_size": 40.5}}}, {"quantity": "the enthalpy of the fastest path's highest saddle over the free reactants at 298 K, in kJ/mol", "methods_and_checks": ["Single points in def2-TZVPD in PySCF, on ωB97X-D3(BJ) structures (or in a few cases ωB97X-V's) that the learned potential OrbMol-v2 proposed, with harmonic thermal terms. Each is one reaction of free molecules in the gas, which was listed by rule, and the pair may react faster in another way. Against measurements on small molecules, ωB97M-V missed three of our five marks. Its reaction enthalpies are off by 7 kJ/mol on average (8%) in 27 cases with no transition metal, which passed, and by 20 (24%) in 14 with one, which missed. Its 16 rates of abstraction are off threefold on average, which passed. Its 12 other rates are off twentyfold, and their changes between like cases by 106%, which missed. The worst are its only two of transition metals: Ti(NMe2)4 with NH3 is ten million times too slow, for no known reason, and Fe(CO)4 with H2, which changes spin, 20,000 times too fast. Its 20 activation energies are off by 7 kJ/mol (42%), which missed. In that order CCSD(T), which lacks that Ti case, is off by 6%, 16%, elevenfold, eightfold and 21%. Four more cases have no calculated rate. Nearly all the rates are of silanes and germanes, and none is of Mo, W, Ru, Rh or Ir, nor of an exchange between centres, a silylation, an addition to an oxo or a transfer of O."], "members": [{"member": "Mo((CH3)3CN)2(N(CH3)2)2 + H2 → MoH((CH3)3CNH)((CH3)3CN)(N(CH3)2)2", "note": "Its own record has doubts.", "ωB97M-V": 160.4, "PW6B95-D3(BJ)": 155.8, "PBE0-D3(BJ)": 145.9, "r²SCAN-D4": 146.8}, {"member": "Mo((CH3)3CN)2Cl2 + H2 → MoH((CH3)3CNH)((CH3)3CN)Cl2", "note": "Its own record has doubts.", "ωB97M-V": 143.6, "PW6B95-D3(BJ)": 147.0, "PBE0-D3(BJ)": 133.2, "r²SCAN-D4": 137.1}, {"member": "Nb((CH3)3CN)(N(CH3)2)3 + H2 → NbH((CH3)3CNH)(N(CH3)2)3", "note": "Its own record has doubts.", "ωB97M-V": 132.3, "PW6B95-D3(BJ)": 131.8, "PBE0-D3(BJ)": 116.8, "r²SCAN-D4": 113.0}, {"member": "Ta((CH3)3CN)(N(CH3)2)3 + H2 → TaH((CH3)3CNH)(N(CH3)2)3", "note": "Its own record has doubts.", "ωB97M-V": 115.5, "PW6B95-D3(BJ)": 116.6, "PBE0-D3(BJ)": 101.7, "r²SCAN-D4": 99.3}, {"member": "W((CH3)3CN)2(N(CH3)2)2 + H2 → WH((CH3)3CNH)((CH3)3CN)(N(CH3)2)2", "note": "Its own record has doubts.", "ωB97M-V": 151.7, "PW6B95-D3(BJ)": 147.7, "PBE0-D3(BJ)": 135.1, "r²SCAN-D4": 132.9}], "agreement": {"margin": 4.0, "all methods": {"on_each_member's_sign": {"agree": 5, "disagree": 0}, "on_each_pair's_order": {"agree": 9, "disagree": 1}}, "PW6B95-D3(BJ) against ωB97M-V": {"on_each_member's_sign": {"agree": 5, "disagree": 0}, "on_each_pair's_order": {"agree": 9, "disagree": 0, "too_close_to_tell": 1}, "mean_difference": -0.92, "mean_absolute_difference_as_percent_of_the_mean_size": 1.9, "mean_absolute_difference_in_changes_between_members_as_percent_of_their_mean_size": 19.3}, "PBE0-D3(BJ) against ωB97M-V": {"on_each_member's_sign": {"agree": 5, "disagree": 0}, "on_each_pair's_order": {"agree": 9, "disagree": 0, "too_close_to_tell": 1}, "mean_difference": -14.2, "mean_absolute_difference_as_percent_of_the_mean_size": 10.1, "mean_absolute_difference_in_changes_between_members_as_percent_of_their_mean_size": 12.9}, "r²SCAN-D4 against ωB97M-V": {"on_each_member's_sign": {"agree": 5, "disagree": 0}, "on_each_pair's_order": {"agree": 9, "disagree": 1}, "mean_difference": -14.9, "mean_absolute_difference_as_percent_of_the_mean_size": 10.6, "mean_absolute_difference_in_changes_between_members_as_percent_of_their_mean_size": 28.2}}}]}